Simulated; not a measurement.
{"film": "amorphous In–Ga–Zn oxide (In:Ga:Zn = 3:1:2)", "defect": "an added N₂ molecule", "series": "N₂ molecules in amorphous In–Ga–Zn oxide (In:Ga:Zn = 3:1:2), from site to site", "method": "Plane-wave PAW DFT in our DFT code, at the one k-point (¼, ¼, ¼) and at the film's own fixed lattice. r²SCAN found the structures, with the middle of a smooth cutoff at 330 eV in the searches and then at 540 eV. HSE06, DD-PBE0 and HISS are single points at those structures, at 510 eV. DD-PBE0 has 1/ε∞ = 0.26 of exact exchange, by the film's calculated ε∞, and HISS is a double range-separated hybrid. An even number of electrons was relaxed without spin, and then tested for a lower magnetic state in r²SCAN, but not in the hybrids. \"HSE06, relaxed\" is no single point, but has each structure converged again in HSE06. At each charge DFT relaxed starting structures about the site. Where a first round of those gave a form of the wanted sort, with an even number of electrons, a learned potential proposed more. The lowest form of that sort was taken, which needn't be the lowest in the cell. Where hops were searched, it then settled, step by step, into any lower minimum that it reaches with its charge kept, either over less than 0.2 eV or, if that minimum is no hop away, by a way no higher than its lowest hop. The film wasn't annealed about it. Only whole, neutral N₂ was searched. The first starts lay within about 3.5 Å of the chosen O, and were followed wherever they relaxed to. No dispersion correction was added, which would lower a molecule's energy in the film. Its turning and rattling are treated as harmonic vibrations, which is crude in a wide void. A hop moves the defect by over 1.5 Å, or changes which anions are bonded to each other. It keeps its charge all the way, and in r²SCAN has a barrier back of at least 0.15 eV. Ways on which the charge leaves for a band weren't aimed at, and don't count. A hop may only cross the void that it's in, and leaving that can take several times as much, so the lowest doesn't show how mobile it is. It starts beside its cell's widest void, so the barriers to leaving that are probably higher than those between narrower places. A hop's barrier is r²SCAN's highest saddle over the start, with no zero-point energy or correction for images. Where it has several, those within 0.1 eV of that one were tested too, and some lower ones, as where its prefactor is large. Its rate adds the waiting time over any of them that lengthens the wait by a quarter or more in some method. An untested one may still be the slowest. A rate is along that one way, and counts no time in any minimum but the start. A hop's end may fall further. A single hop may be undone, so these aren't the activation energies of diffusion. Climbing-image nudged elastic bands (NEBs) ran towards the likeliest neighbouring minima. A saddle was sought at each hump, and any that converged was relaxed down both sides, until saddles, or NEBs with no hump, joined the two ends, or a few rounds had run. The lowest hops found are given, with each sort of end in turn. Rates are from harmonic transition-state theory with quantum modes and no thermal expansion, times Skodje and Truhlar's tunnelling factor for a parabolic barrier. A prefactor is one saddle's rate divided by exp(−barrier/kT), so it includes the zero-point energy, which the barrier leaves out. Every method's rate has r²SCAN's prefactor, in which any other mode within 15 cm⁻¹ of zero counts as 15. The modes are the whole cell's, at the lower cutoff. Structures and charges are r²SCAN's. A way that was still unjoined after a few rounds of NEBs was dropped, unless those put it under every joined hop, in which case more were run. In, Ga and Zn count as bonded to O, F or N within 2.65, 2.35 and 2.5 Å, and to Cl within 0.35 more. Two anions are bonded within 2.1 Å, or 2.3 with Cl. A metal's count of O leaves out an added O₂. Its bond to O is broken or made if it passes that length by 0.15 Å on both sides.", "film's_making": "The film is modelled by 7 cubic, periodic and stoichiometric cells of 168 atoms, with no surface and no hydrogen of their own. A learned potential cooled each from a melt, at 10 K/ps from 1,900 to 700 K, at no pressure. 1 more of this film's cells was dropped for beginning to crystallise. r²SCAN relaxed the cells to zero pressure, though a cube keeps a shear stress of about 1 GPa, and aged them: it put a vacancy (neutral, and +2) or a proton at each O, or a hydride beside each metal atom, relaxed, undid that and relaxed again, and kept any form that was over 0.04 eV lower with no O–O or metal–metal bond. A wider search can still find lower ones. A sputtered or ALD film isn't made so, and its structure may differ.", "known_errors": "At 14 sites of seven such defects in two compositions, r²SCAN's search was repeated with about twice the starts and paths. Two, of F and Cl in an O's place, found lower starts and hadn't ended. Of the others' 14 lowest barriers, eight stayed within 0.05 eV, and six fell, by 3 to 23%, so a lower hop is often missed. Converged again in cells four times as large, in r²SCAN at the lower cutoff, 13 barriers moved by 0.06 eV (root mean square; 4% of their mean), and one of them by about 20%. Another, which moves 26 atoms, didn't converge there. At the same structures, 94 r²SCAN barriers, none of them O₂'s, differed in VASP by 0.05 eV (root mean square; 4% of their mean), and the oxide ion's by 9%. Against the RPA at the same structures, 131 barriers of F, Cl, N₂ and the oxide ion differed by 8% in r²SCAN, 4% in HSE06, 5% in DD-PBE0 and 14% in HISS (root mean squares, over their mean of 1.3 eV). These defects' prefactors weren't tested, and nor was the harmonic approximation.", "lab_check": "We know of no measured barrier or rate that is surely this defect's, so these values are unchecked.", "cell": {"atoms": "In36 Ga12 Zn24 O96", "side_Å": 12.87, "film's_density_g/cm³": 6.19}, "site": "cell 2, site 152, an O that was chosen beside its cell's widest void", "charges": [{"charge": "0", "start": {"it_is": "an N₂ molecule", "bonds": ["N–N at 1.095 Å"], "its_anions": [{"atom": "N", "its_metals_(and_how_many_O_each_has)": "Zn at 2.27 Å (4 O)", "Bader_charge_e": -0.09}, {"atom": "N", "its_metals_(and_how_many_O_each_has)": "none", "Bader_charge_e": -0.01}]}, "search": "12 relaxations at neighbouring places, 12 NEBs and 7 saddles, some of which may be the same", "hops": [{"hop": "N₂ moves to another place", "its_move_Å": 3.03, "saddles_on_the_way": 1, "film's_change": {"furthest_move": "N by 3.08 Å", "move_over_0.5_Å": "2 N, 5 In and 4 O", "bonds_broken": "5 In–O and 1 Zn–O", "bonds_made": "3 In–O and 1 Ga–O"}, "saddle": {"its_unstable_mode_moves_most": "N", "bonds": ["N–N at 1.099 Å"], "its_anions": [{"atom": "N", "its_metals_(and_how_many_O_each_has)": "Zn at 2.44 Å (4 O)", "Bader_charge_e": -0.01}, {"atom": "N", "its_metals_(and_how_many_O_each_has)": "none", "Bader_charge_e": -0.09}], "atoms_within_3.5_Å_of_the_moving_N_xyz": "N 0.00 0.00 0.00; N 0.25 -0.98 0.44; Zn 0.09 1.53 1.90; O 1.45 -0.66 -1.88; O -1.71 0.81 1.64; O -2.70 -0.04 -1.10; O 1.14 0.19 2.70; In 2.83 -0.85 -0.24; O -2.00 -2.26 0.61; Ga -2.38 -0.89 1.78; O 1.12 3.06 1.18", "imaginary_wavenumber_cm⁻¹": 41}, "end": {"it_is": "an N₂ molecule", "bonds": ["N–N at 1.094 Å"], "its_anions": [{"atom": "N", "its_metals_(and_how_many_O_each_has)": "Zn at 2.38 Å (4 O)", "Bader_charge_e": 0.0}, {"atom": "N", "its_metals_(and_how_many_O_each_has)": "In at 2.58 Å (5 O)", "Bader_charge_e": -0.07}]}, "end_over_the_start_eV": {"r²SCAN": 0.89, "HSE06": 0.83, "DD-PBE0": 0.82, "HISS": 0.73, "HSE06, relaxed": 0.85}, "barrier_eV": {"r²SCAN": 1.39, "HSE06": 1.28, "DD-PBE0": 1.27, "HISS": 1.18, "HSE06, relaxed": 1.31}, "barrier's_range_across_methods": {"eV": 0.21, "percent_of_their_mean": 16}, "zero-point_change_eV": 0.07, "rates": {"100 °C": {"prefactor_THz": 0.039, "log10_of_the_rate_per_second": {"r²SCAN": -8.2, "HSE06": -6.7, "DD-PBE0": -6.6, "HISS": -5.3, "HSE06, relaxed": -7.0}, "range_in_decades": 2.9}, "250 °C": {"prefactor_THz": 0.052, "log10_of_the_rate_per_second": {"r²SCAN": -2.7, "HSE06": -1.6, "DD-PBE0": -1.6, "HISS": -0.7, "HSE06, relaxed": -1.9}, "range_in_decades": 2.0}, "400 °C": {"prefactor_THz": 0.059, "log10_of_the_rate_per_second": {"r²SCAN": 0.3, "HSE06": 1.2, "DD-PBE0": 1.2, "HISS": 1.9, "HSE06, relaxed": 1.0}, "range_in_decades": 1.6}}}], "barriers_of_the_other_hops_that_were_found,_in_r²SCAN_at_the_lower_cutoff_eV": [1.87, 2.71]}], "note_on_the_runs": "A run of rough relaxations has up to four, with the time of all and the steps of the longest.", "run_times": ["rough r²SCAN relaxations of a search, in our DFT code, 3 runs (170 atoms): 935 to 3,165 s each on 4 vCPUs (AMD EPYC, Intel Xeon).", "rough r²SCAN bands, with their saddles and descents, in our DFT code, 12 runs (170 atoms): 279 to 3,182 s each on 4 vCPUs (AMD EPYC, AMD EPYC 9755, Intel Xeon).", "r²SCAN saddle search and single point, in our DFT code (170 atoms): 504 s on 8 vCPUs (AMD EPYC 9755).", "single points in HSE06, DD-PBE0, HISS, with the search for lower states, in our DFT code, 2 runs (170 atoms): 70 to 75 s each on one H100.", "HSE06 saddle search and single point, in our DFT code (170 atoms): 63 s on one H100.", "r²SCAN relaxation and single point, in our DFT code (170 atoms): 319 s on 8 vCPUs (AMD EPYC 9755).", "HSE06 relaxation and single point, in our DFT code (170 atoms): 24 s on one H100.", "the whole cell's rough r²SCAN force constants, by finite differences, in our DFT code, 2 runs (170 atoms): 197 to 228 s each on one H100."]}